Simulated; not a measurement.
{"formula": "Ag5(AsO4)Se", "space_group": "P4/nmm", "property": "infrared spectrum", "method": {"name": "r²SCAN, from the harmonic vibrations at Γ and the Born charges", "program": "dft", "known_error": "In our tests of r²SCAN on 200 measured infrared and Raman lines of 41 crystals, half of the frequencies were within 1.6% and nine in ten within 7%, soft ones worst, but no intensity was compared with a measurement."}, "notes": ["By symmetry, the optical modes are 6A1g + 4B1g + 3B2g + 9Eg, seen in Raman spectra alone; 6A2u + 8Eu, seen in infrared spectra alone; and 2A1u + 2A2g + 3B1u + 3B2u, seen in neither.", "Only a few kinds of bond are examined in naming a mode's motion, so it may also stretch others.", "The lines are at their harmonic, transverse frequencies. Stability away from Γ wasn't calculated. Intensities are areas, averaged over directions and for a mole of the formula as it's written. A relative one has the largest as 100, and is null where symmetry forbids the line. Brackets give the direction of the field that is absorbed. Only the main shares of the kinetic energy are given.", "The remaining notes are on the crystal's structure and ground state.", "r²SCAN puts Cu's and Ag's filled d levels too high, so such a compound's gap is typically 0.8 to 1.5 eV too narrow, and can close."], "caution": "Some of these results are doubtful; see the notes after them.", "structure": {"origin_choice": 2, "cell": {"a": 7.018, "c": 7.299}, "sites": [["Ag", "2c", 0.25, 0.25, 0.0299], ["Ag", "8j", 0.0346, 0.0346, 0.3056], ["As", "2a", 0.75, 0.25, 0], ["O", "8i", 0.25, 0.5525, 0.8654], ["Se", "2c", 0.25, 0.25, 0.5016]], "relaxed_in": "r²SCAN", "starting_structure": "a guess, made by putting other elements into another crystal's structure, and relaxing or resizing it with learned potentials"}, "values": {"infrared_active_lines": 14, "strongest_line_cm-1": 774, "its_intensity_km_per_mol": 1306, "total_intensity_km_per_mol": 4197, "highest_polar_longitudinal_frequency_cm-1": 821, "lines": [{"frequency_cm-1": 36, "symmetry": "A2g", "relative_intensity": null, "raman_active": false, "kinetic_energy": "Ag 99%"}, {"frequency_cm-1": 39, "symmetry": "A1u", "relative_intensity": null, "raman_active": false, "kinetic_energy": "Ag 100%"}, {"frequency_cm-1": 40, "symmetry": "B1g", "relative_intensity": null, "raman_active": true, "kinetic_energy": "Ag 75%, As 15%"}, {"frequency_cm-1": 48, "symmetry": "Eu (⊥ c)", "relative_intensity": 5, "raman_active": false, "kinetic_energy": "Ag 76%, Se 22%"}, {"frequency_cm-1": 49, "symmetry": "Eg", "relative_intensity": null, "raman_active": true, "kinetic_energy": "Ag 95%"}, {"frequency_cm-1": 53, "symmetry": "B1u", "relative_intensity": null, "raman_active": false, "kinetic_energy": "Ag 100%"}, {"frequency_cm-1": 58, "symmetry": "Eu (⊥ c)", "relative_intensity": 3, "raman_active": false, "kinetic_energy": "Ag 95%"}, {"frequency_cm-1": 63, "symmetry": "Eg", "relative_intensity": null, "raman_active": true, "kinetic_energy": "Ag 68%, Se 21%"}, {"frequency_cm-1": 71, "symmetry": "A1g", "relative_intensity": null, "raman_active": true, "kinetic_energy": "Ag 91%"}, {"frequency_cm-1": 74, "symmetry": "Eg", "relative_intensity": null, "raman_active": true, "kinetic_energy": "Ag 92%"}, {"frequency_cm-1": 74, "symmetry": "B2g", "relative_intensity": null, "raman_active": true, "kinetic_energy": "Ag 100%"}, {"frequency_cm-1": 76, "symmetry": "A2u (∥ c)", "relative_intensity": 3, "raman_active": false, "kinetic_energy": "Ag 67%, Se 24%"}, {"frequency_cm-1": 87, "symmetry": "Eu (⊥ c)", "relative_intensity": 0, "raman_active": false, "kinetic_energy": "Ag 74%, Se 17%"}, {"frequency_cm-1": 88, "symmetry": "B2u", "relative_intensity": null, "raman_active": false, "kinetic_energy": "Ag 100%"}, {"frequency_cm-1": 91, "symmetry": "Eg", "relative_intensity": null, "raman_active": true, "kinetic_energy": "Ag 84%"}, {"frequency_cm-1": 103, "symmetry": "A1g", "relative_intensity": null, "raman_active": true, "kinetic_energy": "Ag 67%, Se 33%"}, {"frequency_cm-1": 103, "symmetry": "B1u", "relative_intensity": null, "raman_active": false, "kinetic_energy": "Ag 93%"}, {"frequency_cm-1": 106, "symmetry": "A2u (∥ c)", "relative_intensity": 0, "raman_active": false, "kinetic_energy": "Ag 99%"}, {"frequency_cm-1": 112, "symmetry": "A1g", "relative_intensity": null, "raman_active": true, "kinetic_energy": "Ag 89%"}, {"frequency_cm-1": 125, "symmetry": "B2g", "relative_intensity": null, "raman_active": true, "kinetic_energy": "Ag 98%"}, {"frequency_cm-1": 137, "symmetry": "B1g", "relative_intensity": null, "raman_active": true, "kinetic_energy": "As 41%, O 34%, Ag 25%", "motion": "shifts AsO₄ groups"}, {"frequency_cm-1": 156, "symmetry": "Eu (⊥ c)", "relative_intensity": 23, "raman_active": false, "kinetic_energy": "As 46%, O 28%, Ag 26%", "motion": "shifts AsO₄ groups"}, {"frequency_cm-1": 166, "symmetry": "Eu (⊥ c)", "relative_intensity": 4, "raman_active": false, "kinetic_energy": "Ag 53%, Se 45%"}, {"frequency_cm-1": 168, "symmetry": "A2u (∥ c)", "relative_intensity": 2, "raman_active": false, "kinetic_energy": "Se 40%, As 37%, O 20%", "motion": "shifts AsO₄ groups"}, {"frequency_cm-1": 170, "symmetry": "Eg", "relative_intensity": null, "raman_active": true, "kinetic_energy": "Se 59%, As 18%"}, {"frequency_cm-1": 181, "symmetry": "Eg", "relative_intensity": null, "raman_active": true, "kinetic_energy": "O 36%, As 30%, Ag 25%", "motion": "stretches Ag–O"}, {"frequency_cm-1": 193, "symmetry": "A2g", "relative_intensity": null, "raman_active": false, "kinetic_energy": "O 99%", "motion": "turns AsO₄ groups"}, {"frequency_cm-1": 196, "symmetry": "A1g", "relative_intensity": null, "raman_active": true, "kinetic_energy": "Ag 51%, Se 48%"}, {"frequency_cm-1": 200, "symmetry": "A2u (∥ c)", "relative_intensity": 7, "raman_active": false, "kinetic_energy": "Ag 60%, Se 25%"}, {"frequency_cm-1": 224, "symmetry": "Eu (⊥ c)", "relative_intensity": 0, "raman_active": false, "kinetic_energy": "O 95%", "motion": "turns AsO₄ groups"}, {"frequency_cm-1": 228, "symmetry": "Eg", "relative_intensity": null, "raman_active": true, "kinetic_energy": "O 69%, Ag 23%", "motion": "turns AsO₄ groups"}, {"frequency_cm-1": 307, "symmetry": "B1u", "relative_intensity": null, "raman_active": false, "kinetic_energy": "O 93%", "motion": "turns AsO₄ groups"}, {"frequency_cm-1": 329, "symmetry": "B2u", "relative_intensity": null, "raman_active": false, "kinetic_energy": "O 100%", "motion": "bends AsO₄ groups"}, {"frequency_cm-1": 351, "symmetry": "A1u", "relative_intensity": null, "raman_active": false, "kinetic_energy": "O 100%", "motion": "bends AsO₄ groups"}, {"frequency_cm-1": 362, "symmetry": "B1g", "relative_intensity": null, "raman_active": true, "kinetic_energy": "O 78%, As 22%", "motion": "bends AsO₄ groups"}, {"frequency_cm-1": 372, "symmetry": "A1g", "relative_intensity": null, "raman_active": true, "kinetic_energy": "O 98%", "motion": "bends AsO₄ groups"}, {"frequency_cm-1": 391, "symmetry": "Eu (⊥ c)", "relative_intensity": 87, "raman_active": false, "kinetic_energy": "O 80%, As 18%", "motion": "bends AsO₄ groups"}, {"frequency_cm-1": 394, "symmetry": "A2u (∥ c)", "relative_intensity": 37, "raman_active": false, "kinetic_energy": "O 82%, As 17%", "motion": "bends AsO₄ groups"}, {"frequency_cm-1": 409, "symmetry": "Eg", "relative_intensity": null, "raman_active": true, "kinetic_energy": "O 88%", "motion": "bends AsO₄ groups"}, {"frequency_cm-1": 413, "symmetry": "B2g", "relative_intensity": null, "raman_active": true, "kinetic_energy": "O 98%", "motion": "bends AsO₄ groups"}, {"frequency_cm-1": 758, "symmetry": "B1g", "relative_intensity": null, "raman_active": true, "kinetic_energy": "O 79%, As 21%", "motion": "stretches As–O antisymmetrically"}, {"frequency_cm-1": 773, "symmetry": "B2u", "relative_intensity": null, "raman_active": false, "kinetic_energy": "O 100%", "motion": "stretches As–O symmetrically"}, {"frequency_cm-1": 774, "symmetry": "Eu (⊥ c)", "relative_intensity": 100, "raman_active": false, "kinetic_energy": "O 80%, As 20%", "motion": "stretches As–O antisymmetrically"}, {"frequency_cm-1": 777, "symmetry": "Eg", "relative_intensity": null, "raman_active": true, "kinetic_energy": "O 80%, As 20%", "motion": "stretches As–O antisymmetrically"}, {"frequency_cm-1": 785, "symmetry": "A1g", "relative_intensity": null, "raman_active": true, "kinetic_energy": "O 100%", "motion": "stretches As–O symmetrically"}, {"frequency_cm-1": 801, "symmetry": "A2u (∥ c)", "relative_intensity": 49, "raman_active": false, "kinetic_energy": "O 80%, As 20%", "motion": "stretches As–O antisymmetrically"}]}, "ground_state": {"method": "r²SCAN", "program": "dft", "energy_above_hull_meV_per_atom": 0, "magnetic_order": "none"}, "notes_on_the_results": {"notes": ["The second strongest line, at 391 cm⁻¹, is 87% as strong as the strongest, so a small error could make them change places.", "The Born charges, as means over directions and each element's atoms, are 1.29 for Ag, 3.55 for As, −2.10 for O and −1.61 for Se. A line's dipole needn't follow from the mean Born charges, since their principal values run from 0.90 to 1.68 for Ag, from −2.66 to −1.68 for O and from −1.92 to −1.01 for Se."]}, "run_times": {"this_property": ["r²SCAN DFPT Γ-point phonons, permittivity and Born charges with their ground state (22 atoms, 108 k-points, further k-points of its own for the field's response): 4.9 min on 16 vCPUs (Intel Xeon)."]}}